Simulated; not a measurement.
{"formula": "Ca5Rh2Sn", "space_group": "I4/mcm", "property": "orbital make-up of the electronic states", "method": {"name": "r²SCAN, with Löwdin's projections of the states", "program": "our DFT code", "known_error": "In our tests on 61 crystals, our DFT code and VASP agreed within 0.05 eV on a centre and 1 point on a share nine times in ten, but another choice of orbitals often changes a share by 10 to 60% of itself, and typically moves a centre by 0.1 eV, or by 0.3 for an early metal's d and 0.7 for a metal's p."}, "notes": ["Our DFT code projects the states on free atoms' orbitals, made orthogonal by Löwdin's method, and our own script averages over energy, so counts and shares are approximate.", "A shell's centre is the mean energy of the middle 80% of its filled states, over all its element's atoms, and its marks are the means around their 10% and 90% points. Its count includes its share of the bonds, so a formally empty shell has one too.", "Energies are from the Fermi level, and states are counted down to −12 eV, or −17 for Sn 5s and Sn 5p. A shell may have gaps between its marks, so its centre is a mean and needn't be a level. Weight in a distant band can pull a mark far out, and the centre too.", "Densities of states are of both spins, and are converged to about 5%, except beside narrow peaks and in dips. Those at the Fermi level are averaged over about 0.1 eV, so beside a steep edge they take in its tail.", "The rest of the states lies in shells that aren't named, such as most elements' outer s, or in no orbital, as between the atoms. Most metals' empty p shells aren't projected on, so their neighbours' counts and shares take in part of that weight.", "The empty d shell of Ca is projected on for the shares, and not for the counts.", "The d shell of Ca is wide enough to take in part of the neighbours' states, so its weight at the Fermi level can be too high.", "These states are calculated without spin–orbit coupling, which would split Sn 5p."], "structure": {"cell": {"a": 7.705, "c": 14.638}, "sites": [["Ca", "4c", 0, 0, 0], ["Ca", "16l", 0.1749, 0.6749, 0.1307], ["Rh", "8h", 0.3797, 0.8797, 0], ["Sn", "4a", 0, 0, 0.25]], "relaxed_in": "r²SCAN", "starting_structure": "a guess, made by putting other elements into another crystal's structure, and relaxing or resizing it with learned potentials"}, "values": {"filled_shells": {"Rh 4d": {"electrons_per_atom": 9.0, "centre_eV": -1.56, "lower_mark_eV": -2.4, "upper_mark_eV": -0.6}, "Sn 5s": {"electrons_per_atom": 1.7, "centre_eV": -6.92, "lower_mark_eV": -7.1, "upper_mark_eV": -4.8}, "Sn 5p": {"electrons_per_atom": 4.3, "centre_eV": -1.34, "lower_mark_eV": -2.5, "upper_mark_eV": -0.5}}, "states_at_the_fermi_level_per_eV_per_atom": 0.34, "mean_states_per_eV_per_atom_in_ranges_from_the_fermi_level": {"−1.5 to 0 eV": 1.18, "−0.3 to 0 eV": 0.52, "0 to 0.3 eV": 0.24, "0 to 1.5 eV": 0.5}, "shares_at_the_fermi_level_percent": {"Ca 3d": 34, "Rh 4d": 30, "Sn 5p": 6, "Sn 5s": 1, "the rest": 29}, "states_at_the_fermi_level_per_eV_per_atom_of_its_element": {"Ca 3d": 0.19, "Rh 4d": 0.41, "Sn 5s": 0.015, "Sn 5p": 0.15}}, "ground_state": {"method": "r²SCAN", "program": "our DFT code", "energy_above_hull_meV_per_atom": 0, "magnetic_order": "none"}, "notes_on_the_results": {"notes": ["Within 1.5 eV of the Fermi level the density of states, per eV and atom and averaged over about 0.1 eV, is highest (1.98) at −1.45 eV. It stays above half of that from −2.63 to −0.48 eV, which reaches beyond those 1.5 eV. Within 1.5 eV of the Fermi level it is lowest (0.23) at +0.10 eV."]}, "run_times": {"this_property": ["Our DFT code, r²SCAN single point with density of states, 2 runs (16 atoms, 5×5×5 k-mesh, 10×10×10 k-mesh for the density of states): 35 to 37 s each on 16 vCPUs (AMD EPYC).", "Of these, the runs added for the analysis of the shells (methods run: r²SCAN) used 9.9 vCPU-minutes.", "Of these, the runs added for the analysis of the Fermi level (methods run: r²SCAN) used 9.3 vCPU-minutes.", "A calculation may also rest on runs that weren't added for it."]}}